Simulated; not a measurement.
{"formula": "HfV4S8", "space_group": "P6_3/mmc", "property": "phonon spectrum", "method": {"name": "harmonic phonons by finite displacements in r²SCAN", "program": "The DFT code for the forces and phonopy 4.13 for the interpolation, with our own scripts for the force constants and sums", "known_error": "In our tests of r²SCAN on magnetic insulators, mostly with a U, the highest optical frequency at Γ, without any longitudinal shift, was typically 1% from the measured one and at worst 35% (17 crystals), and the entropy, which lacks the spins' part, up to 22% too low (4)."}, "notes": ["The force constants are from frozen waves at 6 distinct wavevectors, on a superlattice that is at least 13 Å across.", "Its magnetic state has less symmetry than its space group, as has any distortion that comes with it, which can split modes, and where it makes two kinds of one named point, the softer is listed.", "The LO–TO splitting is from Born charges and ε∞ found by perturbation theory with PBEsol+U, on the crystal as relaxed in PBEsol+U, with a U of 2.4 eV on V, so the longitudinal modes and the highest frequency are less sure than the rest.", "The sums over the modes are given whether or not the crystal survives to each temperature, and leave out anharmonicity, thermal expansion and the spins' part.", "An instability between the calculated wavevectors could be missed, as could a weak one to a uniform strain.", "The Debye temperature is that of a Debye spectrum with the same mean frequency, and can lie far from the usual one, which rests on the sound waves.", "The dispersion's lines are in the reciprocal axes of the conventional cell, and run from Γ up to the wave that doubles the primitive cell. A point with * is interpolated, which is least sure for the lowest branches, and can make a real mode imaginary. At ζ = 0 the longitudinal modes have their shift for that direction. The moments make some equivalent directions unlike. Each line is only one of those, and its indices don't say which.", "The values leave out spin–orbit coupling.", "The remaining notes are on the crystal's structure and ground state.", "A non-collinear magnetic order, of which none was calculated, may be lower.", "r²SCAN can choose the wrong magnetic order, or give one to a crystal that really has none."], "caution": "The crystal's structure or ground state is in some doubt; see the notes after the results.", "structure": {"cell": {"a": 6.519, "c": 12.458}, "sites": [["Hf", "2a", 0, 0, 0], ["V", "2b", 0, 0, 0.25], ["V", "6h", 0.4916, 0.9832, 0.25], ["S", "4f", "1/3", "2/3", 0.1297], ["S", "12k", 0.1683, 0.3366, 0.6328]], "relaxed_in": "r²SCAN", "starting_structure": "a guess, made by putting other elements into a known structure and scaling its cell"}, "values": {"has_imaginary_modes": false, "highest_frequency_cm-1": 446, "optical_frequencies_at_gamma_cm-1": [72, 72, 84, 85, 96, 97, 117, 146, 154, 154, 158, 170, 173, 174, 177, 186, 187, 194, 195, 202, 207, 217, 220, 231, 232, 236, 237, 238, 240, 241, 242, 244, 245, 245, 246, 262, 262, 299, 300, 311, 311, 311, 311, 316, 319, 322, 322, 328, 329, 329, 343, 350, 350, 353, 353, 357, 359, 359, 360, 361, 363, 365, 366, 376, 385, 390, 391, 393, 397, 399, 400, 400, 411, 432, 446], "frequencies_at_zone_boundary_cm-1": {"A": [43, 43, 43, 43, 72, 72, 93, 93, 96, 96, 156, 156, 167, 167, 172, 172, 175, 175, 191, 191, 192, 192, 205, 205, 219, 219, 235, 235, 238, 238, 238, 238, 240, 240, 243, 243, 251, 251, 253, 253, 305, 305, 308, 308, 315, 315, 317, 317, 318, 318, 329, 329, 339, 339, 350, 350, 353, 353, 358, 358, 359, 359, 362, 362, 366, 366, 382, 382, 394, 394, 396, 396, 398, 398, 403, 403, 442, 442], "M": [64, 67, 80, 84, 90, 113, 114, 119, 123, 130, 146, 147, 149, 156, 158, 160, 175, 177, 178, 183, 183, 189, 192, 195, 197, 205, 222, 227, 232, 234, 241, 244, 246, 249, 258, 260, 262, 273, 277, 282, 286, 289, 293, 298, 301, 312, 319, 322, 325, 329, 329, 334, 335, 340, 342, 346, 347, 349, 353, 353, 356, 358, 361, 365, 367, 368, 369, 382, 386, 389, 390, 393, 396, 402, 404, 406, 409, 422], "L": [75, 75, 79, 79, 97, 97, 116, 116, 126, 126, 147, 147, 152, 152, 163, 163, 178, 178, 180, 180, 186, 186, 194, 194, 204, 204, 225, 225, 236, 236, 242, 242, 247, 247, 256, 256, 270, 270, 274, 274, 286, 286, 295, 295, 306, 306, 323, 323, 325, 325, 337, 337, 339, 339, 340, 340, 350, 350, 353, 353, 355, 355, 366, 366, 368, 368, 374, 374, 386, 386, 391, 391, 402, 402, 406, 406, 415, 415]}, "dispersion_cm-1": {"(ζ, 0, 0)": {"ζ = 0": [0, 0, 0, 72, 72, 84, 85, 97, 100, 117, 146, 154, 154, 158, 170, 173, 175, 177, 186, 187, 194, 195, 202, 207, 217, 220, 231, 232, 237, 237, 238, 240, 241, 242, 244, 245, 245, 246, 261, 262, 299, 300, 311, 311, 311, 311, 316, 319, 322, 322, 328, 329, 329, 343, 350, 350, 353, 353, 357, 359, 359, 360, 361, 363, 365, 366, 376, 385, 390, 393, 395, 397, 399, 400, 400, 411, 432, 446], "ζ = 1/4*": [48, 49, 72, 75, 84, 91, 102, 105, 112, 117, 133, 145, 158, 159, 169, 174, 176, 178, 180, 181, 183, 189, 194, 199, 209, 214, 229, 231, 236, 237, 240, 243, 243, 247, 248, 251, 257, 261, 262, 276, 293, 296, 302, 304, 309, 311, 314, 317, 324, 324, 329, 332, 335, 347, 347, 348, 350, 353, 355, 356, 356, 359, 361, 363, 365, 365, 373, 381, 386, 388, 389, 396, 398, 400, 402, 419, 421, 432], "ζ = 1/2": [64, 67, 80, 84, 90, 113, 114, 119, 123, 130, 146, 147, 149, 156, 158, 160, 175, 177, 178, 183, 183, 189, 192, 195, 197, 205, 222, 227, 232, 234, 241, 244, 246, 249, 258, 260, 262, 273, 277, 282, 286, 289, 293, 298, 301, 312, 319, 322, 325, 329, 329, 334, 335, 340, 342, 346, 347, 349, 353, 353, 356, 358, 361, 365, 367, 368, 369, 382, 386, 389, 390, 393, 396, 402, 404, 406, 409, 422]}, "(ζ, ζ, 0)": {"ζ = 0": [0, 0, 0, 72, 72, 84, 85, 97, 101, 117, 146, 154, 154, 158, 170, 173, 174, 178, 186, 187, 194, 195, 202, 207, 217, 220, 231, 232, 237, 237, 238, 240, 241, 242, 244, 245, 245, 246, 261, 262, 299, 300, 311, 311, 311, 311, 316, 319, 322, 322, 328, 329, 329, 343, 350, 350, 353, 353, 357, 359, 359, 360, 361, 363, 365, 366, 376, 385, 391, 393, 395, 397, 399, 400, 400, 411, 432, 446], "ζ = 1/3*": [73, 73, 81, 82, 97, 110, 124, 125, 135, 136, 138, 139, 141, 148, 163, 163, 169, 169, 174, 174, 191, 192, 207, 207, 212, 214, 216, 217, 229, 230, 235, 236, 245, 245, 254, 256, 276, 276, 281, 282, 284, 288, 293, 295, 306, 307, 318, 319, 327, 328, 328, 332, 332, 333, 345, 346, 350, 351, 355, 355, 356, 364, 365, 365, 366, 369, 370, 382, 383, 384, 391, 392, 395, 402, 402, 404, 404, 423], "ζ = 1/2": [64, 67, 80, 84, 90, 113, 114, 119, 123, 130, 146, 147, 149, 156, 158, 160, 175, 177, 178, 183, 183, 189, 192, 195, 197, 205, 222, 227, 232, 234, 241, 244, 246, 249, 258, 260, 262, 273, 277, 282, 286, 289, 293, 298, 301, 312, 319, 322, 325, 329, 329, 334, 335, 340, 342, 346, 347, 349, 353, 353, 356, 358, 361, 365, 367, 368, 369, 382, 386, 389, 390, 393, 396, 402, 404, 406, 409, 422]}, "(0, 0, ζ)": {"ζ = 0": [0, 0, 0, 72, 72, 84, 85, 97, 97, 117, 146, 154, 158, 170, 173, 174, 177, 178, 186, 187, 194, 195, 202, 209, 217, 220, 231, 232, 236, 237, 238, 240, 241, 242, 244, 245, 245, 246, 261, 262, 299, 300, 311, 311, 311, 311, 316, 319, 322, 322, 329, 329, 337, 343, 350, 350, 353, 353, 357, 359, 359, 360, 361, 363, 365, 366, 380, 385, 390, 391, 393, 397, 399, 400, 400, 411, 441, 446], "ζ = 1/4*": [22, 22, 37, 62, 62, 89, 90, 96, 97, 101, 154, 155, 157, 171, 173, 174, 175, 176, 188, 189, 194, 194, 203, 208, 217, 219, 233, 233, 237, 238, 238, 240, 240, 241, 243, 244, 247, 248, 258, 259, 301, 303, 310, 310, 313, 313, 316, 318, 320, 320, 329, 329, 338, 342, 350, 350, 353, 353, 358, 359, 359, 360, 362, 363, 365, 366, 381, 384, 391, 392, 396, 397, 398, 399, 400, 409, 441, 444], "ζ = 1/2": [43, 43, 43, 43, 72, 72, 93, 93, 96, 96, 156, 156, 167, 167, 172, 172, 175, 175, 191, 191, 192, 192, 205, 205, 219, 219, 235, 235, 238, 238, 238, 238, 240, 240, 243, 243, 251, 251, 253, 253, 305, 305, 308, 308, 315, 315, 317, 317, 318, 318, 329, 329, 339, 339, 350, 350, 353, 353, 358, 358, 359, 359, 362, 362, 366, 366, 382, 382, 394, 394, 396, 396, 398, 398, 403, 403, 442, 442]}}, "density_of_states": {"bin_width_cm-1": 25, "percent_of_modes": [0, 0, 3, 4, 4, 4, 7, 7, 4, 10, 6, 5, 8, 9, 14, 7, 6, 1]}, "mean_frequency_cm-1": 265, "mean_frequency_by_element_cm-1": {"Hf": 112, "V": 267, "S": 284}, "debye_temperature_of_the_mean_frequency_K": 509, "widest_gap_cm-1": 0, "zero_point_energy_meV_per_atom": 49.3, "vibrational_free_energy_meV_per_atom": {"50 K": 49, "100 K": 47, "200 K": 37, "298 K": 17, "600 K": -83, "1000 K": -273}, "vibrational_entropy_J_per_K_mol_atoms": {"50 K": 1.3, "100 K": 5.3, "200 K": 15.1, "298 K": 23.1, "600 K": 39.2, "1000 K": 51.6}, "isochoric_heat_capacity_J_per_K_mol_atoms": {"50 K": 3.0, "100 K": 9.6, "200 K": 18.3, "298 K": 21.5, "600 K": 24.0, "1000 K": 24.6}, "isochoric_specific_heat_at_298_K_J_per_g_K": 0.438, "mean_on_site_force_constant_N_per_m": {"Hf": 172, "V": 244, "S": 167}, "rms_displacement_along_one_axis_at_298_K_Å": {"Hf": 0.075, "V": 0.068, "S": 0.076}, "rms_displacement_along_one_axis_at_0_K_Å": {"Hf": 0.032, "V": 0.039, "S": 0.047}, "rms_displacement_by_axis_at_298_K_Å": {"Hf": {"c": 0.061, "perpendicular to c": 0.081}, "V": {"c": 0.069, "perpendicular to c": 0.067}, "S": {"c": 0.076, "perpendicular to c": 0.076}}}, "ground_state": {"method": "r²SCAN", "program": "dft", "energy_above_hull_meV_per_atom": 113, "magnetic_order": "antiferromagnetic"}, "notes_on_the_results": {"notes": ["The optical frequencies at Γ are without the shift of the longitudinal modes, which takes none above the highest.", "The zone's boundary is listed only where a wave doubles the cell. The softest mode there has 40% of its kinetic energy on S, 32% on V and 28% on Hf, and moves the atoms mostly perpendicular to c.", "The spectrum has no gap wider than 6 cm⁻¹.", "The forces are those of its calculated antiferromagnetic order at 0 K.", "The remaining notes are on the crystal's structure and ground state.", "In its magnetic order, a distortion shifts atoms by up to 0.01 Å, which is averaged out in the structure that is given.", "Without a U, the gap in r²SCAN of a compound with moments on an open d shell can be several times too narrow."]}, "run_times": {"this_property": ["r²SCAN single point, 184 runs (spin-polarised): from 3.1 min (52 atoms, 64 k-points) to 13 min (104 atoms, 32 k-points) on 16 vCPUs, summing to 26 h.", "r²SCAN single point, 5 runs (104 atoms, 32 k-points, spin-polarised): 5.8 to 6.5 min each on 32 vCPUs (AMD EPYC), summing to 31 min.", "PBEsol+U single point, 4 runs (52 atoms, 12 k-points, spin-polarised): 70 to 93 s each on 4 vCPUs (AMD EPYC), summing to 5.4 min.", "PBEsol+U single point, 2 runs (52 atoms, spin-polarised): 70 s (54 k-points) and 75 s (64 k-points) on 16 vCPUs (AMD EPYC).", "PBEsol+U search for the lowest filling of the orbitals (52 atoms, 4 k-points, spin-polarised, light settings): 4.3 min on 4 vCPUs (AMD EPYC).", "PBEsol+U relaxation (52 atoms, 24 k-points, spin-polarised, 8 steps): 1.8 min on 16 vCPUs (AMD EPYC).", "PBEsol+U single point with band energies, 4 runs (52 atoms, 54 k-points, spin-polarised): from 73 s (bands at 6 k-points) to 2.3 min (bands at 37 k-points) on 16 vCPUs (AMD EPYC), summing to 6.2 min.", "PBEsol+U DFPT permittivity and Born charges with their ground state (52 atoms, 54 k-points, further k-points of its own for the field's response, spin-polarised): 14 min on 16 vCPUs (AMD EPYC).", "phonopy, phonon spectrum and thermal properties from given force constants (26 atoms): 5 s on 4 vCPUs (AMD EPYC).", "phonopy, phonon density of states from given force constants (26 atoms): 2 s on 4 vCPUs (AMD EPYC).", "phonopy, phonon dispersion from given force constants (26 atoms): 1 s on 4 vCPUs (AMD EPYC).", "Together these used 434 vCPU-hours."]}}